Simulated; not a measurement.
{"property": "cleavage", "host": "SiC", "host_structure": "4H", "plane": "(1 1 -2 2)", "series": ["The cleavage of 4H-SiC", "The cleavage of 4H crystals on (1 1 -2 2)"], "definition": "The work of separation is the energy to part the crystal at a cut, per unit area, and so is the sum of the two new faces' energies. The rigid one moves the two sides apart with no atom relaxed, and the traction is its slope with the opening. The cut is the one with the lowest relaxed work that was found in the plane's own cell, and the lowest work also counts any wider cell that was searched. Griffith's toughness is the stress intensity at which a sharp mode-I crack on this plane releases the lowest work, by anisotropic elasticity in plane strain. It is given as a range over the directions of the crack's front. It leaves out lattice trapping and plastic flow, so a ductile metal's real toughness is far higher. The z axis is the plane's normal, so a slab's upper face is (1 1 -2 2).", "method": "r²SCAN in VASP 6.6.1 (a patched build), on 88 atoms that are 16.2 Å thick, in a cell of 5.33 × 10.53 Å, with about 12.5 Å of vacuum once they're apart. The learned potential PET-MAD ranked 21 cuts of the plane's own cell, and searched the lowest for other forms, in 210 relaxations from shakes and bursts of heat. No wider cell was searched. r²SCAN then relaxed the starts that are listed, and every value and structure here is DFT's. No atom was added or removed, and a reconstruction of a longer period would be missed. Proposed forms in which a layer peels off were left out, since in a metastable crystal they begin another phase. So were clean faces on which the search's heat or hard shakes had put an atom on another element's site, or sunk one metal below another, which takes diffusion. The slab's middle, with 20 of its atoms, was held as in the crystal. The rest was relaxed on 12 k-points, and the energy is on 24 k-points, with Gaussian smearing of 0.1 eV and, where its faces differ, a dipole correction. A relaxation had that only if the slab has a gap and its two vacuum levels differ by over 1 eV. The closed cell has the same points in the plane, and its cut was opened by lengthening its third vector, with fewer points along that as it opens. All values are from plane waves to 600 eV and the PAW datasets Si and C_GW_new. Stresses were corrected for the basis's Pulay stress. Moments, parallel on each face, were tried on the atoms that lose bonds, in the rigid cut and in any low slab with a gap under 0.6 eV. A magnetic state is given if it's over 4 meV lower, so where moments are just setting in, a traction can be too high by a few per cent of the peak. PBEsol and r²SCAN+rVV10 repeated the key energies, and the traction at r²SCAN's peak, as single points on its structures, strained to their own lattices, but for r²SCAN+rVV10, which is on r²SCAN's. HSE06 repeated the relaxed work on the unstrained structures and 4 k-points, with r²SCAN's change to the finer mesh added. The other functionals had the starting moments of r²SCAN's magnetic states, and tried no others. Bader's charges are from critic2. Neighbours are listed out to 2.30 Å, or to 1.22 times the nearest one's distance if that is more, and gaps are those on the k-mesh. There is no spin–orbit coupling, zero-point motion or temperature.", "known_errors": "On the cases calculated so far, the main method missed its check against published measurements, most of them taken from abstracts or at second hand: Griffith's toughness was off by 31% (0.18 MPa√m) at the median of 37 measured planes of brittle crystals, and too low in 25, and the order was right in 92% of the pairs whose measurements differ by over 30%. The plane of lowest toughness was one that is seen to cleave most readily in 36 of 47 crystals. In a sample of planes, a finer k-mesh or a thicker slab moved the work by under 1%, but by 3% where a face reconstructs deeply. Single points in a second code, our DFT code, on the same structures gave most works within 2%, and all within about 4%. With dispersion a slab still attracts its images: twice the vacuum raised such functionals' works by up to 0.013 J/m², which is 3% of a layered crystal's. A harder search of the wider cells was then added wherever a wider form competes, except in metallic elements, but such a plane may have a still lower one. The traction is that of the cut of the lowest rigid work, and on the learned potential another cut's peak is over 10% lower in 4% of planes.", "doubts": ["The cut's two faces differ, and charge or a field can pass between them through so thin a slab. The work may then depend on its thickness.", "Some of these results are doubtful; see the notes after them."], "rigid_work_of_separation_J_per_m2": {"r2SCAN": 9.14, "PBEsol": 8.95, "r2SCAN+rVV10": 9.59}, "relaxed_work_of_separation_J_per_m2": {"r2SCAN": 7.12, "PBEsol": 6.84, "r2SCAN+rVV10": 7.6, "HSE06": 7.16}, "agreement_on_the_lowest_work": "The methods span 0.76 J/m², or 11% of their mean size.", "peak_traction_GPa": {"r2SCAN": 70.4, "PBEsol": 67.2, "r2SCAN+rVV10": 71.1}, "agreement_on_the_traction": "The methods span 3.9 GPa, or 6% of their mean size.", "opening_at_the_peak_r2SCAN_ang": 0.67, "Griffith_toughness_r2SCAN_MPa_sqrt_m": [1.85, 1.87], "stiffness_along_the_normal_r2SCAN_GPa": 508, "cut": {"bonds_broken_in_the_cell": "8 Si–C of 1.88 Å, 2 Si–C of 1.89 Å", "outermost_atoms": "1 Si on the upper face and 1 C on the lower", "shape": "the sides interlock by 0.18 Å", "bonds_broken_per_nm2": 17.8, "rigid_work_per_broken_bond_r2SCAN_eV": 3.2}, "perfect_crystal_r2SCAN": {"space_group": "P6_3mc (186)", "conventional_cell_to_which_the_indices_refer": {"a_ang": 3.076, "c_ang": 10.073, "gamma": 120.0}, "gap_eV": 2.61, "atoms": [{"element": "C", "neighbours_ang": "3 Si at 1.882, 1 Si at 1.894", "bader_charge_e": -2.76}, {"element": "Si", "neighbours_ang": "4 C at 1.884", "bader_charge_e": 2.76}]}, "starts_on_the_coarser_mesh_r2SCAN": [{"start": "the rigid cut", "work_J_per_m2": 7.26}, {"start": "the rigid cut", "cut": {"bonds_broken_in_the_cell": "8 Si–C of 1.88 Å, 2 Si–C of 1.89 Å", "outermost_atoms": "1 Si on the upper face and 1 C on the lower", "shape": "the sides interlock by 0.18 Å"}, "work_J_per_m2": 7.39}, {"start": "the rigid cut", "cut": {"bonds_broken_in_the_cell": "9 Si–C of 1.88 Å, 1 Si–C of 1.89 Å", "outermost_atoms": "1 Si on both faces", "shape": "the sides interlock by 0.74 Å"}, "work_J_per_m2": 7.81}, {"start": "the potential's lowest", "work_J_per_m2": 7.12, "ended": "as the one given"}, {"start": "the potential's lowest", "cut": {"bonds_broken_in_the_cell": "8 Si–C of 1.88 Å, 2 Si–C of 1.89 Å", "outermost_atoms": "1 Si on the upper face and 1 C on the lower", "shape": "the sides interlock by 0.18 Å"}, "work_J_per_m2": 7.3}, {"start": "a trial of moments", "cut": {"bonds_broken_in_the_cell": "9 Si–C of 1.88 Å, 1 Si–C of 1.89 Å", "outermost_atoms": "1 Si on both faces", "shape": "the sides interlock by 0.74 Å"}, "work_J_per_m2": 7.6, "ended": "before it had converged"}, {"start": "a trial of moments", "cut": {"bonds_broken_in_the_cell": "8 Si–C of 1.88 Å, 2 Si–C of 1.89 Å", "outermost_atoms": "1 Si on the upper face and 1 C on the lower", "shape": "the sides interlock by 0.18 Å"}, "work_J_per_m2": 7.26}, {"start": "a shake of the best", "work_J_per_m2": 7.12}], "relaxed_slab_r2SCAN": {"work_function_eV": {"upper_face": 4.29, "lower_face": 4.6}, "outermost_atoms_of_the_upper_face": [{"element": "Si", "depth_ang": 0.0, "moved_outwards_ang": 0.19, "moved_sideways_ang": 1.78, "neighbours_ang": "1 C at 1.771, 1 C at 1.907", "bader_charge_e": 1.55}, {"element": "C", "depth_ang": 0.42, "moved_outwards_ang": -0.05, "moved_sideways_ang": 0.11, "neighbours_ang": "2 Si at 1.771, 1 Si at 1.859", "bader_charge_e": -2.51}, {"element": "Si", "depth_ang": 1.03, "moved_outwards_ang": -0.11, "moved_sideways_ang": 0.3, "neighbours_ang": "2 C at 1.774, 1 C at 1.856", "bader_charge_e": 2.6}, {"element": "C", "depth_ang": 1.06, "moved_outwards_ang": 0.05, "moved_sideways_ang": 0.17, "neighbours_ang": "3 Si at 1.909, 1 Si at 1.922", "bader_charge_e": -2.63}, {"element": "Si", "depth_ang": 1.1, "moved_outwards_ang": -0.17, "moved_sideways_ang": 1.12, "neighbours_ang": "1 C at 1.900, 1 C at 1.911, 1 C at 1.952", "bader_charge_e": 2.07}], "outermost_atoms_of_the_lower_face": [{"element": "C", "depth_ang": 0.0, "moved_outwards_ang": -0.35, "moved_sideways_ang": 0.73, "neighbours_ang": "1 C at 1.498, 1 Si at 1.790, 1 Si at 1.855", "bader_charge_e": -1.67}, {"element": "Si", "depth_ang": 0.15, "moved_outwards_ang": -0.31, "moved_sideways_ang": 0.12, "neighbours_ang": "2 C at 1.789, 1 C at 1.817", "bader_charge_e": 2.46}, {"element": "C", "depth_ang": 0.37, "moved_outwards_ang": 0.02, "moved_sideways_ang": 0.1, "neighbours_ang": "1 Si at 1.769, 1 Si at 1.789, 1 Si at 1.859", "bader_charge_e": -2.61}, {"element": "C", "depth_ang": 0.38, "moved_outwards_ang": 0.01, "moved_sideways_ang": 0.83, "neighbours_ang": "1 C at 1.498, 1 Si at 1.789, 1 Si at 1.850", "bader_charge_e": -1.65}, {"element": "Si", "depth_ang": 0.79, "moved_outwards_ang": -0.21, "moved_sideways_ang": 0.21, "neighbours_ang": "1 C at 1.789, 1 C at 1.815, 1 C at 1.868", "bader_charge_e": 2.34}], "structure": {"cell_ang": [[5.329, 0.0, 0.0], [0.0, 10.533, 0.0], [0.0, 0.0, 28.9]], "atoms_ang": ["C 0.910 3.670 6.963", "C -3.404 9.848 6.974", "Si 5.516 -0.810 7.383", "Si 2.454 4.408 7.409", "C 2.318 0.710 6.597", "C 2.673 6.154 7.693", "Si 0.986 1.896 6.749", "Si -1.065 6.762 8.135", "C 3.519 3.281 8.389", "C -0.848 8.557 8.413", "Si 8.005 -1.263 8.562", "Si 5.301 3.879 8.555", "C 5.140 0.929 7.740", "C 5.345 5.692 9.143", "Si 3.411 1.434 7.910", "Si 1.779 6.349 9.312", "C 6.182 2.869 9.926", "C 1.807 8.153 9.865", "Si 10.696 -1.796 10.111", "Si 7.963 3.455 10.110", "C 7.995 0.462 9.313", "C 7.978 5.276 10.643", "Si 6.204 1.045 9.403", "Si 4.432 5.858 10.849", "C 8.879 2.431 11.406", "C 4.455 7.678 11.381", "Si 13.331 -2.245 11.564", "Si 10.652 3.018 11.583", "C 10.646 -0.005 10.682", "C 10.660 4.823 12.126", "Si 8.880 0.610 10.897", "Si 7.109 5.427 12.315", "C 11.545 1.973 12.872", "C 7.105 7.239 12.872", "Si 15.986 -2.697 13.054", "Si 13.321 2.569 13.054", "C 13.320 -0.453 12.156", "C 13.321 4.375 13.606", "Si 11.550 0.156 12.331", "Si 9.769 4.978 13.790", "C 14.210 1.524 14.343", "C 9.769 6.790 14.343", "Si 18.650 -3.146 14.525", "Si 15.986 2.120 14.525", "C 15.986 -0.892 13.606", "C 15.986 3.926 15.077", "Si 14.210 -0.288 13.790", "Si 12.433 4.529 15.261", "C 16.874 1.074 15.814", "C 12.433 6.341 15.814", "Si 21.314 -3.596 15.997", "Si 18.650 1.671 15.997", "C 18.650 -1.341 15.077", "C 18.654 3.484 16.522", "Si 16.874 -0.737 15.261", "Si 15.090 4.104 16.707", "C 19.539 0.604 17.267", "C 15.096 5.899 17.321", "Si 23.967 -4.034 17.513", "Si 21.310 1.212 17.453", "C 21.311 -1.793 16.557", "C 21.321 3.032 17.925", "Si 19.529 -1.207 16.744", "Si 17.751 3.646 18.157", "C 22.166 0.199 18.778", "C 17.756 5.419 18.805", "Si 26.644 -4.510 19.016", "Si 23.964 0.737 18.897", "C 23.975 -2.220 18.064", "C 24.004 2.545 19.355", "Si 22.183 -1.625 18.231", "Si 20.403 3.169 19.510", "C 24.873 -0.236 20.282", "C 20.390 4.915 20.262", "Si 29.280 -4.925 20.528", "Si 26.613 0.416 20.506", "C 26.613 -2.694 19.560", "C 26.684 2.286 20.831", "Si 24.842 -2.105 19.803", "Si 23.136 2.635 20.958", "C 27.581 -0.670 21.657", "C 23.124 4.373 21.747", "Si 31.902 -6.507 21.708", "Si 29.162 0.137 21.774", "C 29.283 -3.170 21.014", "C 29.305 1.792 22.386", "Si 27.739 -2.307 20.995", "Si 24.417 3.455 22.806"]}}, "notes_on_the_results": {"doubts": ["A trial of moments didn't converge, so a lower magnetic state may have been missed.", "From either of two starts, a single point for PBEsol's value kept under half the moments of the state that it repeats, so it may be another magnetic state's.", "The clean slab's relaxation reaches its held middle, whose bonds changed by up to 1.2% and whose forces reach 0.5 eV/Å. So a thicker slab may give a lower work."]}, "run_times": ["r²SCAN relaxation of the crystal, in VASP (8 atoms): 276 s on 16 vCPUs (AMD EPYC).", "a search of cuts and their faces on the learned potential PET-MAD (88 atoms): 1,602 s on 16 vCPUs (AMD EPYC).", "r²SCAN relaxation of a slab, in VASP, 10 runs (88 atoms): 3,665 to 17,225 s each on 32 vCPUs (AMD EPYC, Intel Xeon).", "r²SCAN trial of moments, in VASP, 4 runs (88 atoms): 3,877 to 10,599 s each on 32 vCPUs (AMD EPYC, Intel Xeon).", "r²SCAN relaxation of a slab, from a shake, in VASP (88 atoms): 5,901 s on 32 vCPUs (AMD EPYC).", "r²SCAN single point of a slab, in VASP, 6 runs (88 atoms): 641 to 12,203 s each on 32 vCPUs (AMD EPYC, Intel Xeon).", "r²SCAN single point of the closed cell, in VASP, 2 runs (88 atoms): 172 to 1,113 s each on 32 vCPUs (AMD EPYC, Intel Xeon).", "r²SCAN single point of a partly opened cut, in VASP, 11 runs (88 atoms): 1,341 to 28,822 s each on 32 vCPUs (AMD EPYC, Intel Xeon).", "PBEsol relaxation of the crystal, in VASP (8 atoms): 67 s on 16 vCPUs (AMD EPYC).", "PBEsol single point of the closed cell, in VASP (88 atoms): 512 s on 32 vCPUs (Intel Xeon).", "PBEsol single point of a slab, in VASP, 3 runs (88 atoms): 3,181 to 4,196 s each on 32 vCPUs (AMD EPYC, Intel Xeon).", "PBEsol single point of a partly opened cut, in VASP (88 atoms): 1,036 s on 32 vCPUs (Intel Xeon).", "r²SCAN+rVV10 single point of the closed cell, in VASP (88 atoms): 535 s on 32 vCPUs (AMD EPYC).", "r²SCAN+rVV10 single point of a slab, in VASP, 3 runs (88 atoms): 2,479 to 24,451 s each on 32 vCPUs (AMD EPYC, Intel Xeon).", "r²SCAN+rVV10 single point of a partly opened cut, in VASP (88 atoms): 1,453 s on 32 vCPUs (AMD EPYC).", "HSE06 single point of the closed cell, in VASP (88 atoms): 2,255 s on 32 vCPUs (AMD EPYC).", "HSE06 single point of a slab, in VASP (88 atoms): 3,846 s on 32 vCPUs (Intel Xeon).", "r²SCAN phonons and stiffness of the unstrained crystal, in VASP (32 atoms): 1,059 s on 32 vCPUs (Intel Xeon)."]}